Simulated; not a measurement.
{"series": "Paramagnetic pairs with an interstitial H in zinc-blende InP, at the charge 0", "what_changes": "its partner (a small v is a vacancy)", "about": "These values are gathered from the members' own records, and the series may have further members that aren't given here. A pair of members is compared in the methods that have both. The methods disagree on it if two put it in opposite orders, each by more than any stated margin, and it's otherwise too close to tell if one is within that margin. Signs are counted likewise. A percentage is null where the mean size is within the margin. Agreement between methods doesn't show that they're right.", "quantities": [{"quantity": "the principal hyperfine coupling of ¹¹⁵In, for the shell and along the axis where it's largest in HSE06, in MHz", "methods_and_checks": ["These are calculated by DFT in VASP, in HSE06, a dielectric-dependent PBE0, r²SCAN and PBEsol, all at HSE06's static structure, with no spin–orbit coupling. Even in the hybrids, a small isotropic part can be off by tens of per cent or more for that reason, as each record's tests on radicals show. Each cell has one k-point. For the same spin density a coupling goes as 1/S. Against measured couplings, HSE06's median error in size was 7% for nuclei other than transition-metal guests' own, which passed our check, and 39% for those, which missed it: d³ and d⁵ ions were too small, and the d⁷ and d⁸ ions of Co, Ni and Cu too large."], "members": [{"member": "B_In, S = 1/2", "note": "never the lowest charge", "HSE06": -83.7, "DD-PBE0": -71.8, "r²SCAN": -79.6, "PBEsol": -57.2}, {"member": "N_P, S = 1/2", "HSE06": 2404.0, "DD-PBE0": 2155.0, "r²SCAN": 2390.0, "PBEsol": 1823.0}], "agreement": {"margin": 1.0, "all methods": {"on_each_member's_sign": {"agree": 2, "disagree": 0}, "on_each_pair's_order": {"agree": 1, "disagree": 0}}, "DD-PBE0 against HSE06": {"on_each_member's_sign": {"agree": 2, "disagree": 0}, "on_each_pair's_order": {"agree": 1, "disagree": 0}, "mean_difference": -119.0, "mean_absolute_difference_as_percent_of_the_mean_size": 10.5, "mean_absolute_difference_in_changes_between_members_as_percent_of_their_mean_size": 10.5}, "r²SCAN against HSE06": {"on_each_member's_sign": {"agree": 2, "disagree": 0}, "on_each_pair's_order": {"agree": 1, "disagree": 0}, "mean_difference": -4.95, "mean_absolute_difference_as_percent_of_the_mean_size": 0.7, "mean_absolute_difference_in_changes_between_members_as_percent_of_their_mean_size": 0.7}, "PBEsol against HSE06": {"on_each_member's_sign": {"agree": 2, "disagree": 0}, "on_each_pair's_order": {"agree": 1, "disagree": 0}, "mean_difference": -277.0, "mean_absolute_difference_as_percent_of_the_mean_size": 24.4, "mean_absolute_difference_in_changes_between_members_as_percent_of_their_mean_size": 24.4}}}, {"quantity": "the principal hyperfine coupling of ³¹P, for the shell and along the axis where it's largest in HSE06, in MHz", "methods_and_checks": ["These are calculated by DFT in VASP, in HSE06, a dielectric-dependent PBE0, r²SCAN and PBEsol, all at HSE06's static structure, with no spin–orbit coupling. Even in the hybrids, a small isotropic part can be off by tens of per cent or more for that reason, as each record's tests on radicals show. Each cell has one k-point. For the same spin density a coupling goes as 1/S. Against measured couplings, HSE06's median error in size was 7% for nuclei other than transition-metal guests' own, which passed our check, and 39% for those, which missed it: d³ and d⁵ ions were too small, and the d⁷ and d⁸ ions of Co, Ni and Cu too large."], "members": [{"member": "B_In, S = 1/2", "note": "never the lowest charge", "HSE06": 848.0, "DD-PBE0": 767.0, "r²SCAN": 883.0, "PBEsol": 722.0}, {"member": "N_P, S = 1/2", "HSE06": 149.0, "DD-PBE0": 140.0, "r²SCAN": 156.0, "PBEsol": 126.0}], "agreement": {"margin": 1.0, "all methods": {"on_each_member's_sign": {"agree": 2, "disagree": 0}, "on_each_pair's_order": {"agree": 1, "disagree": 0}}, "DD-PBE0 against HSE06": {"on_each_member's_sign": {"agree": 2, "disagree": 0}, "on_each_pair's_order": {"agree": 1, "disagree": 0}, "mean_difference": -45.0, "mean_absolute_difference_as_percent_of_the_mean_size": 9.0, "mean_absolute_difference_in_changes_between_members_as_percent_of_their_mean_size": 10.3}, "r²SCAN against HSE06": {"on_each_member's_sign": {"agree": 2, "disagree": 0}, "on_each_pair's_order": {"agree": 1, "disagree": 0}, "mean_difference": 21.0, "mean_absolute_difference_as_percent_of_the_mean_size": 4.2, "mean_absolute_difference_in_changes_between_members_as_percent_of_their_mean_size": 4.0}, "PBEsol against HSE06": {"on_each_member's_sign": {"agree": 2, "disagree": 0}, "on_each_pair's_order": {"agree": 1, "disagree": 0}, "mean_difference": -74.5, "mean_absolute_difference_as_percent_of_the_mean_size": 14.9, "mean_absolute_difference_in_changes_between_members_as_percent_of_their_mean_size": 14.7}}}]}